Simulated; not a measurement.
{"formula": "La8Si3Sb3", "space_group": "C2", "property": "magnetic ground state among collinear orders", "method": {"name": "r²SCAN+rVV10", "program": "dft", "known_error": "On metals with no moment on V to Ni or in an f shell in our tests, it told rightly whether a magnet has a net moment or is an antiferromagnet in 4 of 7, gave moments to 7 of 18 that have no magnetic order, and made weak magnets' moments several times too large. Its competing phases and elements may have used any of our builds. Put on one zero, their energies agreed within 0.13 meV per atom in nine of ten, but about one magnetic run in fifty ended in another state."}, "notes": ["The values leave out spin–orbit coupling."], "values": {"magnetic_order": "none", "kind_of_order_is_decided_in_this_method": true, "net_moment_μB_per_formula_unit": 0.0}, "structure": {"cell": {"a": 13.367, "b": 9.459, "c": 9.567, "beta": 135.03}, "sites": [["La", "4c", 0.0583, 0, 0.3738], ["La", "4c", 0.0615, 0.3548, 0.2295], ["La", "4c", 0.1779, 0.7435, 0.1015], ["La", "4c", 0.1924, 0.614, 0.7698], ["Si", "2a", 0, 0.0475, 0], ["Si", "4c", 0.249, 0.4294, 0.1249], ["Sb", "2b", 0, 0.3093, 0.5], ["Sb", "4c", 0.129, 0.6765, 0.3813]], "relaxed_in": "r²SCAN+rVV10", "starting_structure": "a guess, made by putting other elements into another crystal's structure, and relaxing or resizing it with learned potentials"}, "ground_state": {"method": "r²SCAN+rVV10", "program": "dft", "energy_above_hull_meV_per_atom": 7}, "notes_on_the_results": {"notes": ["No lower state came from starting with parallel or opposed spins. The first, coarse run had moments, which died in the relaxation."]}}